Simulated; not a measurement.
{"formula": "Sc3S4", "space_group": "C2/m", "property": "plasma frequency and Fermi velocity", "method": {"name": "r²SCAN", "program": "The DFT code and BoltzTraP2 26.3.1", "known_error": "In our tests on 28 metals, its plasma frequencies missed the measured ones by 13% in the median and were mostly too high, most of all in the magnets Fe and FeSn, at 1.7 and 2.6 times the measured."}, "notes": ["BoltzTraP2 interpolated the bands from 431 irreducible k-points. The sums over the Fermi surface are at 300 K, without spin–orbit coupling. The plasma frequency is Drude's, unscreened. All electrons are taken to have one mean free path λ, which isn't calculated. Correlations that make electrons heavier are left out."], "structure": {"cell": {"a": 12.216, "b": 3.68, "c": 6.402, "beta": 101.36}, "sites": [["Sc", "2a", 0, 0, 0], ["Sc", "4i", 0.245, 0, 0.742], ["S", "4i", 0.1302, 0, 0.3652], ["S", "4i", 0.3754, 0, 0.1214]], "relaxed_in": "r²SCAN", "starting_structure": "a guess, made by putting other elements into another crystal's structure, and relaxing or resizing it with learned potentials"}, "values": {"plasma_frequency_eV": 3.16, "rms_fermi_velocity_1e5_m_per_s": 4.98, "resistivity_times_mean_free_path_1e-16_ohm_m2": 25.6, "lowest_plasma_frequency_eV": 2.73, "highest_plasma_frequency_eV": 3.63, "resistivity_times_mean_free_path_along_best_axis_1e-16_ohm_m2": 18.6, "resistivity_times_mean_free_path_along_worst_axis_1e-16_ohm_m2": 33.1}, "ground_state": {"method": "r²SCAN", "program": "dft", "energy_above_hull_meV_per_atom": 0, "magnetic_order": "none"}, "notes_on_the_results": {"notes": ["The plasma frequency is 3.63 eV along b, 3.04 at 24° from the normal to the ab plane and 2.73 at 24° from a, with a root mean square of 3.16.", "The resistivity times λ is 18.6 × 10⁻¹⁶ Ω m² along b, 29.9 at 35° from the normal to the ab plane and 33.1 at 35° from a, with a harmonic mean of 25.6."]}, "run_times": {"this_property": ["r²SCAN single point with band energies, 3 runs (7 atoms, 384 k-points): from 6 s (bands at 168 k-points) to 10 s (bands at 431 k-points) on 16 vCPUs (AMD EPYC), summing to 24 s.", "BoltzTraP2, band interpolation and Boltzmann transport, 2 runs (7 atoms, 2 bands): 3 s (168 irreducible k-points) and 3 s (431 irreducible k-points) on 4 vCPUs (AMD EPYC).", "Together these used 6.8 vCPU-minutes."]}}